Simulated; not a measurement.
{"formula": "Gd7YO12", "space_group": "I2_12_12_1", "property": "Bader charges", "method": {"name": "r²SCAN, with Bader's analysis of the density", "program": "our DFT code", "known_error": "In our tests on over 100 crystals, our DFT code's and VASP's mean charges of an element differed by 0.01 e in the median, and by about 0.3 e at most, in perchlorates, where our DFT code's match a calculation with all the electrons."}, "notes": ["A Bader charge is not an oxidation state: in a salt it's usually smaller, and in an alloy it also counts how the atoms share the space.", "Our own script averages the atoms' charges, and gives any maximum of the density on a bond between two like atoms of a non-metal or metalloid to those atoms.", "The remaining notes are on the crystal's structure and ground state.", "The gap in r²SCAN is typically 20 to 30% too narrow, by our tests.", "r²SCAN can choose the wrong magnetic order, or give one to a crystal that really has none."], "caution": "The crystal's structure or ground state is in some doubt; see the notes after the results.", "structure": {"cell": {"a": 10.778, "b": 10.773, "c": 10.782}, "sites": [["Gd", "4a", 0.2183, 0, 0.25], ["Gd", "4a", 0.7194, 0, 0.25], ["Gd", "4b", 0.25, 0.7814, 0], ["Gd", "4c", 0, 0.25, 0.2177], ["Gd", "4c", 0, 0.25, 0.7192], ["Gd", "8d", 0.0003, 0.0013, 0.9992], ["Y", "4b", 0.25, 0.2821, 0], ["O", "8d", 0.0988, 0.1401, 0.3707], ["O", "8d", 0.1013, 0.3574, 0.8716], ["O", "8d", 0.1293, 0.0992, 0.6412], ["O", "8d", 0.1298, 0.4003, 0.1392], ["O", "8d", 0.1407, 0.3711, 0.5994], ["O", "8d", 0.1423, 0.131, 0.098]], "relaxed_in": "r²SCAN", "starting_structure": "a guess, made by putting other elements into another crystal's structure, and relaxing or resizing it with learned potentials"}, "values": {"mean_charges_e": {"Gd": 2.12, "Y": 2.21, "O": -1.42}, "mean_basin_volumes_Å3": {"Gd": 15.3, "Y": 13.1, "O": 16.1}}, "ground_state": {"method": "r²SCAN", "program": "our DFT code", "energy_above_hull_meV_per_atom": 1, "magnetic_order": "ferrimagnetic", "kind_of_order_is_decided_in_this_method": false}, "notes_on_the_results": {"notes": ["The remaining notes are on the crystal's structure and ground state.", "The magnetic order is undecided, since the lowest states are too close to rank with confidence."]}, "run_times": {"this_property": ["Our DFT code, r²SCAN single point with Bader charges (40 atoms, 72 k-points, spin-polarised): 2.7 min on 16 vCPUs (AMD EPYC)."]}}